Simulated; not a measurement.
{"material": "Pca2₁ Bi₂MoO₆(100) on Fm-3m BaO(100)", "family": "junctions of semiconductors and insulators", "design": {"substrate": "BaO", "film": "Bi2MoO6", "fit": 1}, "method": "One abrupt interface between two stoichiometric slabs in vacuum, at 0 K, with the film strained to the substrate. Indices are on the axes of each space group's standard setting. Each crystal was relaxed beforehand in r²SCAN+rVV10 in VASP. The learned potential PET-MAD ranked its faces and endings, and with D3 chose the arrangement, and but for magnetic metals and some other magnets set the film's thinning and inner displacements and each slab's far face, which DFT holds as they are. r²SCAN+rVV10 in our DFT code (PAW, 480 eV, dipole correction) relaxed up to 6 Å on each side of the interface, and the same atoms of each slab alone, for up to three pairs of endings. The values are those of the pair with the highest work of separation less the cost of its two cuts, which is the potential's less what the bare slabs gain in DFT. Band edges are those of the unstrained bulk crystals in HSE06, plus any spin–orbit shift from r²SCAN in VASP, lined up by the atoms' potentials in each slab's middle, and followed to the interface along any field there.", "check_against_measurements": {"summary": "The valence offsets were compared with published measurements on 103 pairs, whatever face was measured, and the conduction offsets on 40, many of them derived from measured gaps. They were 0.91 and 0.93 eV off (root mean square). Half of the valence offsets were within 0.38 eV, but 19 missed by over 1 eV, and the worst by 3.9 eV. Sorted afterwards, those with a face that is said to be made neutral by a partly filled plane, or with a warning of a field, did no better than predicting no change, and those with a gap of over 6 eV were about 1.2 eV off. The work and the dipole are unchecked. About a fifth of the library was added after this comparison: most of its magnets, ordered alloys and semimetals, every crystal of over 24 atoms, and those with Pr, Nd or a noble gas.", "properties": {"valence offset": {"bar": "missed, with a mean error in a change of 0.92 eV, against a bar of 0.35 and 1.76 for predicting no change", "least_change_taken_as_resolved": "0.95 eV"}, "conduction offset": {"bar": "missed, with a mean error in a change of 0.70 eV, against a bar of 0.35 and 1.42 for predicting no change", "least_change_taken_as_resolved": "0.95 eV"}}}, "known_limit": "Our DFT code often warns that a k-mesh, which is shifted off Γ, lacks the crystal's symmetry. For 107 bulk crystals with that warning, the HSE06 gaps were within 0.1 eV of VASP's. Its effect on the slabs is untested.", "warnings": ["Only those faces of Bi₂MoO₆ that have small cells were tried, so it may have one of lower energy.", "Nothing tests how far the two crystals would react in time, or whether this interface could be grown. Other faces, endings or oxygen contents can give very different values."], "caution": "Some of these results are doubtful; see the notes after them.", "substrate": {"formula": "BaO", "space_group": "Fm-3m", "lattice_lengths_A": [5.516, 5.516, 5.516], "face": "(100)", "cells_in_the_ending": 1, "outer_planes_before_relaxing": "BaO, BaO at 2.8 Å", "on_the_relaxed_bare_face": "each element's outermost atom lies at a depth of 0.0 Å for Ba and 0.1 Å for O", "hse06_gap_eV": 3.23, "r2scan_rvv10_gap_without_spin_orbit_coupling_eV": 2.27, "spin_orbit_coupling_included": true, "bare_ionisation_energy_eV": 4.07, "bare_electron_affinity_eV": 0.85}, "film": {"formula": "Bi2MoO6", "space_group": "Pca2_1", "lattice_lengths_A": [5.474, 16.184, 5.473], "face": "(100)", "cells_in_the_ending": 1, "outer_planes_before_relaxing": "O₃, O at 0.6 Å, Bi₂O₂ at 1.4 Å, Bi₂Mo₂ at 1.7 Å (the cut goes through a plane of O₆, and leaves it partly filled, with O₃)", "on_the_relaxed_bare_face": "each element's outermost atom lies at a depth of 0.0 Å for O, 0.8 Å for Bi and 1.3 Å for Mo", "note": "The lattice lengths are the unstrained crystal's, and the bare levels the strained film's.", "hse06_gap_eV": 3.05, "r2scan_rvv10_gap_without_spin_orbit_coupling_eV": 2.25, "spin_orbit_coupling_included": true, "bare_ionisation_energy_eV": 7.49, "bare_electron_affinity_eV": 4.44}, "fit": "1 cell of Bi₂MoO₆(100) on 6 of BaO(100), with [001] along [001], in 91.3 Å² and 210 atoms; the film is strained by +2.3% and +0.8% in the plane and −0.5% along its normal", "values": {"valence_offset_eV": -0.85, "conduction_offset_eV": -1.03, "work_of_separation_J_per_m2": 1.2, "shortest_distance_across_A": 2.11, "interface_dipole_eV": 2.56, "alignment": "staggered (type II), with the lower conduction edge in Bi₂MoO₆ and the higher valence edge in BaO"}, "standard_errors": {}, "definitions": {"valence_offset_eV": "The film's valence edge less the substrate's.", "conduction_offset_eV": "The film's conduction edge less the substrate's.", "work_of_separation_J_per_m2": "The energy to part the interface into two relaxed slabs, with the film still strained.", "shortest_distance_across_A": "The shortest distance between an atom of the substrate and one of the film.", "interface_dipole_eV": "How far joining raises the film's levels against the substrate's, from where a common vacuum level puts them."}, "search": ["the learned potential PET-MAD, with D3's dispersion, relaxed 30 placings of 3 pairs of endings, and has a work of separation of 1.23 J/m² for this one", "BaO ends, before relaxing and in one cell of its face, in BaO, BaO at 2.8 Å", "Bi₂MoO₆ ends, before relaxing and in one cell of its face, in O₃, O at 0.6 Å, Bi₂O₂ at 1.4 Å, Bi₂Mo₂ at 1.7 Å (the cut goes through a plane of O₆, and leaves it partly filled, with O₃)"], "other_endings": ["in the same DFT with Bi₂MoO₆ ending in another arrangement of the same planes, which ranks 0.05 J/m² behind: valence offset −1.11 eV, conduction offset −1.29 eV, dipole +2.50 eV and work of separation 1.15 J/m², with a bare ionisation energy of 7.68 eV for Bi₂MoO₆ and Bi–O nearest across (its joined cell's furthest atom, of O, moved 0.96 Å)", "in the same DFT with Bi₂MoO₆ ending in O, BiO at 0.8 Å, BiMoO at 1.2 Å, O₅ at 2.4 Å (the cut goes through a plane of O₄, and leaves it partly filled, with O), which ranks 0.19 J/m² behind: valence offset −1.10 eV, conduction offset −1.28 eV, dipole +1.69 eV and work of separation 0.91 J/m², with a bare ionisation energy of 6.86 eV for Bi₂MoO₆ and Mo–O nearest across (its joined cell's furthest atom, of O, moved 1.93 Å; less sure, for a rearranged joined cell)"], "bonding": "shortest distance across 2.11 Å (Bi–O, the film's atom first); contacts within 1.17 times their covalent radii and 0.7 Å of both atoms' shortest: Bi–O 2.2 per nm² at 2.11–2.12 Å, O–Ba 12.0 per nm² at 2.68–3.16 Å", "structure": {"cell_A": [[3.901, 3.901, 0.0], [-11.702, 11.702, 0.0], [0.0, 0.0, 51.2]], "symbols": "Ba O Ba O Ba O Ba O Ba O Ba O Ba O Ba O Ba O Ba O Ba O Ba O Ba O Ba O Ba O Ba O Ba O Ba O Ba O Ba O Ba O Ba O Ba O Ba O Ba O Ba O Ba O Ba O Ba O Ba O Ba O Ba O Ba O Ba O Ba O Ba O Ba O Ba O Ba O Ba O Ba O Ba O O O O O O O Bi Bi Mo Mo Bi Bi O O O O O O O O O O O O Bi Bi Mo Mo Bi Bi O O O O O O O O O O O O Bi Bi Mo Mo Bi Bi O O O O O O O O O O O O Bi Bi Mo Mo Bi Bi O O O O O O O O O O O O Bi Bi Mo Mo Bi Bi O O O O O O O O O O O O Bi Bi Mo Mo Bi Bi O O O O O O O O O O O O Bi Bi Mo Mo Bi Bi O O O O O O", "substrate_atoms": 84, "positions_from_the_learned_potential_A": [[-7.8, 11.7, 6.78], [-5.86, 9.74, 6.92], [-5.85, 9.76, 9.51], [-7.81, 11.71, 9.45], [-7.8, 11.7, 12.29], [-5.85, 9.75, 12.29], [-5.85, 9.75, 15.05], [-7.8, 11.7, 15.05], [-7.8, 11.7, 17.8], [-5.85, 9.75, 17.8], [-5.87, 9.75, 20.61], [-7.86, 11.78, 20.55], [-4.01, 11.78, 23.6], [-5.94, 9.73, 23.13], [-7.8, 15.6, 6.78], [-5.86, 13.64, 6.92], [-9.75, 9.76, 9.51], [3.89, 3.9, 9.45], [-7.8, 15.6, 12.29], [-5.85, 13.65, 12.29], [-5.85, 13.65, 15.05], [-7.8, 15.6, 15.05], [-7.8, 15.6, 17.8], [-5.85, 13.65, 17.8], [-5.83, 13.62, 20.58], [0.03, 0.04, 20.63], [-7.74, 11.59, 23.42], [-9.6, 9.72, 23.05], [-3.9, 7.8, 6.78], [-1.96, 5.84, 6.92], [-1.95, 5.85, 9.51], [-3.91, 7.81, 9.45], [-3.9, 7.8, 12.29], [-1.95, 5.85, 12.29], [-1.95, 5.85, 15.05], [-3.9, 7.8, 15.05], [-3.9, 7.8, 17.8], [-1.95, 5.85, 17.8], [-1.95, 5.83, 20.54], [-3.88, 7.84, 20.63], [0.05, 7.69, 23.32], [-1.81, 5.86, 23.0], [-3.9, 11.7, 6.78], [-1.96, 9.74, 6.92], [-5.85, 5.85, 9.51], [-3.91, 11.71, 9.45], [-3.9, 11.7, 12.29], [-1.95, 9.75, 12.29], [-1.95, 9.75, 15.05], [-3.9, 11.7, 15.05], [-3.9, 11.7, 17.8], [-1.95, 9.75, 17.8], [-5.86, 5.88, 20.52], [-3.84, 11.61, 20.54], [-3.83, 7.86, 23.41], [-5.59, 6.07, 24.03], [-0.0, 3.9, 6.78], [-9.76, 13.64, 6.92], [1.95, 1.95, 9.51], [-0.01, 3.9, 9.45], [-0.0, 3.9, 12.29], [1.95, 1.95, 12.29], [1.95, 1.95, 15.05], [-0.0, 3.9, 15.05], [-0.0, 3.9, 17.8], [1.95, 1.95, 17.8], [-9.73, 13.66, 20.53], [0.04, 3.78, 20.58], [0.07, 0.07, 23.42], [-9.48, 13.87, 23.97], [-0.0, 7.8, 6.78], [1.95, 5.84, 6.92], [-1.95, 1.95, 9.51], [-0.01, 7.81, 9.45], [-0.0, 7.8, 12.29], [1.95, 5.85, 12.29], [1.95, 5.85, 15.05], [-0.0, 7.8, 15.05], [-0.0, 7.8, 17.8], [1.95, 5.85, 17.8], [1.94, 5.82, 20.59], [-3.96, 3.99, 20.53], [-0.12, 3.96, 23.47], [1.81, 5.79, 23.09], [-6.76, 13.09, 44.42], [1.67, 3.82, 44.41], [-6.15, 7.73, 44.41], [-3.08, 5.2, 43.97], [-0.37, 5.72, 43.96], [-8.01, 9.89, 43.8], [1.76, 5.67, 43.58], [-5.9, 9.58, 43.61], [-9.73, 9.89, 43.18], [-1.91, 6.07, 43.06], [-5.64, 6.25, 42.9], [2.11, 2.33, 42.92], [-2.65, 7.7, 42.93], [-10.57, 11.44, 42.84], [-6.02, 12.62, 41.84], [-0.07, 7.21, 41.85], [2.19, 4.33, 41.86], [-5.56, 8.3, 41.86], [-3.57, 10.22, 41.71], [0.3, 2.36, 41.75], [-1.95, 5.25, 41.48], [-8.25, 10.92, 41.35], [-8.4, 13.62, 40.87], [-4.46, 5.86, 40.85], [0.06, 0.43, 40.52], [-3.82, 8.31, 40.47], [-3.63, 4.24, 40.41], [-7.51, 12.06, 40.3], [-7.68, 8.04, 40.25], [0.14, 4.1, 40.23], [-5.93, 11.12, 39.85], [-2.1, 3.3, 39.86], [-0.93, 7.49, 39.28], [-6.39, 13.69, 39.23], [2.24, 4.31, 39.1], [-5.53, 8.25, 39.09], [-3.57, 10.19, 38.94], [0.27, 2.36, 38.94], [-8.35, 11.72, 38.77], [-2.9, 5.51, 38.69], [-0.17, 5.28, 38.07], [-7.89, 9.24, 37.98], [-1.73, 2.15, 37.77], [-5.59, 9.99, 37.75], [-9.51, 10.12, 37.69], [-1.71, 6.22, 37.6], [-5.72, 6.25, 37.53], [2.04, 2.3, 37.52], [-2.6, 7.83, 37.28], [-10.47, 11.65, 37.23], [-6.36, 12.84, 36.62], [-0.11, 7.36, 36.5], [2.23, 4.29, 36.35], [-5.53, 8.25, 36.34], [-3.58, 10.2, 36.23], [0.28, 2.33, 36.22], [-2.06, 5.41, 36.06], [-8.31, 10.89, 35.95], [-8.5, 13.6, 35.34], [-4.54, 5.88, 35.29], [0.09, 0.34, 35.05], [-3.77, 8.2, 35.04], [-3.65, 4.27, 34.97], [-7.55, 12.07, 34.87], [-7.54, 8.04, 34.81], [0.22, 4.1, 34.8], [-5.94, 11.18, 34.58], [-2.12, 3.33, 34.51], [-0.95, 7.46, 33.88], [-6.4, 13.67, 33.8], [2.22, 4.3, 33.63], [-5.52, 8.24, 33.63], [-3.57, 10.19, 33.49], [0.27, 2.36, 33.49], [-8.35, 11.72, 33.33], [-2.9, 5.51, 33.24], [-0.17, 5.28, 32.62], [-7.89, 9.24, 32.54], [-1.73, 2.15, 32.32], [-5.59, 9.99, 32.31], [-9.51, 10.12, 32.25], [-1.71, 6.22, 32.15], [-5.72, 6.25, 32.08], [2.04, 2.3, 32.08], [-2.6, 7.83, 31.84], [-10.47, 11.65, 31.79], [-6.36, 12.84, 31.17], [-0.11, 7.36, 31.06], [2.23, 4.29, 30.85], [-5.54, 8.26, 30.86], [-3.57, 10.21, 30.76], [0.3, 2.36, 30.76], [-2.04, 5.4, 30.63], [-8.28, 10.88, 30.51], [-8.53, 13.58, 29.86], [-4.57, 5.9, 29.98], [0.1, 0.31, 29.59], [-3.77, 8.12, 29.59], [-3.64, 4.33, 29.56], [-7.6, 12.05, 29.39], [-7.45, 8.0, 29.4], [0.32, 4.04, 29.35], [-5.93, 11.26, 29.06], [-2.09, 3.45, 28.98], [-0.81, 7.6, 28.33], [-6.51, 13.75, 28.21], [2.25, 4.24, 28.07], [-5.51, 8.22, 28.1], [-3.61, 10.21, 28.07], [0.24, 2.31, 28.09], [-8.4, 11.59, 27.9], [-2.93, 5.94, 28.09], [-0.4, 5.07, 26.77], [-8.17, 9.02, 26.45], [-1.6, 2.19, 27.0], [-5.46, 10.05, 27.03], [-9.72, 9.88, 26.59], [-1.97, 5.88, 26.62], [-1.96, 9.65, 26.11], [-9.76, 13.6, 26.07], [-1.93, 7.46, 25.69], [-9.84, 11.44, 25.63], [-6.92, 12.73, 25.74], [-3.97, 9.5, 25.53], [-0.07, 1.83, 25.48], [-2.91, 4.78, 25.65]], "relaxed_positions_A": [[-7.8, 11.7, 6.78], [-5.86, 9.74, 6.92], [-5.85, 9.76, 9.51], [-7.81, 11.71, 9.45], [-7.8, 11.7, 12.29], [-5.85, 9.75, 12.29], [-5.85, 9.75, 15.05], [-7.8, 11.7, 15.05], [-7.8, 11.7, 17.8], [-5.85, 9.75, 17.8], [-5.86, 9.74, 20.61], [-7.86, 11.78, 20.6], [-4.0, 11.76, 23.53], [-5.95, 9.71, 23.15], [-7.8, 15.6, 6.78], [-5.86, 13.64, 6.92], [-9.75, 9.76, 9.51], [3.89, 3.9, 9.45], [-7.8, 15.6, 12.29], [-5.85, 13.65, 12.29], [-5.85, 13.65, 15.05], [-7.8, 15.6, 15.05], [-7.8, 15.6, 17.8], [-5.85, 13.65, 17.8], [-5.83, 13.62, 20.57], [0.03, 0.04, 20.65], [-7.73, 11.59, 23.39], [-9.6, 9.72, 23.06], [-3.9, 7.8, 6.78], [-1.96, 5.84, 6.92], [-1.95, 5.85, 9.51], [-3.91, 7.81, 9.45], [-3.9, 7.8, 12.29], [-1.95, 5.85, 12.29], [-1.95, 5.85, 15.05], [-3.9, 7.8, 15.05], [-3.9, 7.8, 17.8], [-1.95, 5.85, 17.8], [-1.94, 5.83, 20.54], [-3.88, 7.83, 20.65], [0.04, 7.68, 23.33], [-1.84, 5.85, 23.02], [-3.9, 11.7, 6.78], [-1.96, 9.74, 6.92], [-5.85, 5.85, 9.51], [-3.91, 11.71, 9.45], [-3.9, 11.7, 12.29], [-1.95, 9.75, 12.29], [-1.95, 9.75, 15.05], [-3.9, 11.7, 15.05], [-3.9, 11.7, 17.8], [-1.95, 9.75, 17.8], [-5.85, 5.87, 20.51], [-3.84, 11.6, 20.62], [-3.82, 7.83, 23.41], [-5.59, 6.04, 24.01], [-0.0, 3.9, 6.78], [-9.76, 13.64, 6.92], [1.95, 1.95, 9.51], [-0.01, 3.9, 9.45], [0.0, 3.9, 12.29], [1.95, 1.95, 12.29], [1.95, 1.95, 15.05], [0.0, 3.9, 15.05], [0.0, 3.9, 17.8], [1.95, 1.95, 17.8], [-9.74, 13.66, 20.53], [0.04, 3.78, 20.65], [0.07, 0.05, 23.39], [-9.5, 13.84, 23.93], [-0.0, 7.8, 6.78], [1.95, 5.84, 6.92], [-1.95, 1.95, 9.51], [-0.01, 7.81, 9.45], [0.0, 7.8, 12.29], [1.95, 5.85, 12.29], [1.95, 5.85, 15.05], [0.0, 7.8, 15.05], [0.0, 7.8, 17.8], [1.95, 5.85, 17.8], [1.94, 5.82, 20.59], [-3.96, 3.97, 20.57], [-0.14, 3.95, 23.47], [1.8, 5.77, 23.12], [-6.76, 13.13, 44.37], [1.67, 3.86, 44.36], [-6.15, 7.77, 44.36], [-3.08, 5.25, 43.92], [-0.37, 5.77, 43.91], [-8.01, 9.93, 43.75], [1.76, 5.71, 43.53], [-5.89, 9.62, 43.56], [-9.72, 9.93, 43.13], [-1.91, 6.11, 43.01], [-5.64, 6.3, 42.85], [2.11, 2.38, 42.86], [-2.65, 7.75, 42.87], [-10.57, 11.48, 42.79], [-6.02, 12.67, 41.79], [-0.07, 7.26, 41.8], [2.2, 4.38, 41.81], [-5.55, 8.34, 41.81], [-3.56, 10.26, 41.65], [0.3, 2.41, 41.7], [-1.94, 5.29, 41.42], [-8.25, 10.96, 41.3], [-8.4, 13.67, 40.81], [-4.46, 5.91, 40.79], [0.06, 0.48, 40.47], [-3.82, 8.35, 40.42], [-3.63, 4.28, 40.36], [-7.51, 12.11, 40.25], [-7.68, 8.08, 40.2], [0.14, 4.14, 40.18], [-5.93, 11.17, 39.79], [-2.1, 3.34, 39.81], [-0.93, 7.54, 39.23], [-6.39, 13.73, 39.18], [2.24, 4.35, 39.05], [-5.53, 8.3, 39.04], [-3.57, 10.24, 38.88], [0.27, 2.4, 38.88], [-8.35, 11.76, 38.72], [-2.9, 5.55, 38.63], [-0.17, 5.33, 38.02], [-7.89, 9.28, 37.93], [-1.72, 2.19, 37.72], [-5.58, 10.03, 37.7], [-9.5, 10.17, 37.64], [-1.7, 6.27, 37.55], [-5.72, 6.29, 37.47], [2.04, 2.34, 37.47], [-2.6, 7.88, 37.23], [-10.47, 11.69, 37.18], [-6.36, 12.89, 36.57], [-0.1, 7.4, 36.45], [2.23, 4.33, 36.3], [-5.53, 8.29, 36.28], [-3.58, 10.24, 36.17], [0.28, 2.38, 36.16], [-2.06, 5.45, 36.01], [-8.31, 10.94, 35.9], [-8.5, 13.64, 35.29], [-4.54, 5.93, 35.23], [0.09, 0.39, 34.99], [-3.77, 8.24, 34.98], [-3.65, 4.31, 34.92], [-7.55, 12.11, 34.82], [-7.53, 8.08, 34.76], [0.22, 4.14, 34.75], [-5.94, 11.22, 34.53], [-2.12, 3.37, 34.45], [-0.95, 7.5, 33.83], [-6.4, 13.72, 33.74], [2.22, 4.35, 33.58], [-5.52, 8.29, 33.57], [-3.57, 10.24, 33.44], [0.27, 2.4, 33.44], [-8.35, 11.76, 33.27], [-2.9, 5.55, 33.19], [-0.17, 5.33, 32.57], [-7.89, 9.28, 32.49], [-1.72, 2.19, 32.27], [-5.58, 10.03, 32.26], [-9.5, 10.17, 32.2], [-1.7, 6.27, 32.1], [-5.72, 6.29, 32.03], [2.04, 2.34, 32.02], [-2.6, 7.88, 31.79], [-10.47, 11.69, 31.73], [-6.36, 12.89, 31.12], [-0.1, 7.4, 31.01], [2.22, 4.33, 30.81], [-5.55, 8.3, 30.82], [-3.57, 10.26, 30.74], [0.29, 2.41, 30.73], [-2.06, 5.45, 30.59], [-8.28, 10.92, 30.49], [-8.55, 13.61, 29.83], [-4.61, 5.93, 29.91], [0.08, 0.35, 29.52], [-3.8, 8.15, 29.52], [-3.66, 4.36, 29.49], [-7.61, 12.09, 29.35], [-7.48, 8.02, 29.34], [0.3, 4.08, 29.3], [-5.94, 11.31, 29.02], [-2.1, 3.51, 28.93], [-0.82, 7.58, 28.28], [-6.54, 13.79, 28.17], [2.24, 4.28, 28.03], [-5.53, 8.23, 28.05], [-3.63, 10.22, 28.05], [0.22, 2.34, 28.06], [-8.41, 11.61, 27.87], [-2.95, 5.97, 28.04], [-0.41, 5.04, 26.74], [-8.2, 8.97, 26.48], [-1.6, 2.22, 26.94], [-5.46, 10.05, 26.96], [-9.73, 9.87, 26.55], [-1.96, 5.89, 26.58], [-1.95, 9.63, 26.08], [-9.76, 13.59, 26.02], [-1.9, 7.45, 25.64], [-9.83, 11.44, 25.6], [-6.95, 12.75, 25.72], [-3.96, 9.46, 25.53], [-0.08, 1.8, 25.46], [-2.92, 4.79, 25.63]], "largest_force_eV_per_A": 0.065}, "notes_on_the_results": {"warnings": ["Bi₂MoO₆'s bare levels, and so the dipole, are those of its partly filled plane, and may be far from a real surface's. So may the line-up, where the crystals hardly bond."]}, "run_times": ["structure search with the learned potential PET-MAD and D3 (210 atoms): 674 s on 16 vCPUs (Intel Xeon).", "r²SCAN+rVV10 potentials and edges of a bulk crystal in our DFT code, 2 runs (2 to 36 atoms): 4 to 11 s each on 16 vCPUs (AMD EPYC).", "HSE06 band edges of a bulk crystal in our DFT code (2 atoms): 5 s on 16 vCPUs (AMD EPYC).", "HSE06 band edges of a bulk crystal in our DFT code (36 atoms): 47 s on 60 vCPUs (AMD EPYC).", "r²SCAN+rVV10 relaxation of a slab in our DFT code, 7 runs (84 to 210 atoms): 164 to 3,165 s each on 16 vCPUs (Intel Xeon).", "r²SCAN+rVV10 single point of a slab in our DFT code, 7 runs (84 to 210 atoms): 63 to 835 s each on 16 vCPUs (Intel Xeon)."]}